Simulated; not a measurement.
{"reaction": "RhF6 + CH3SH → Rh(CH3S)F5 + HF", "what": "Protolysis in the gas: the CH3S of CH3SH takes the place of F on Rh, and that leaves with its H.", "about": "One reaction of two uncharged molecules in the gas. The first is a precursor for atomic layer or chemical vapour deposition, a fragment of one or the product of its earlier exchanges, and the other a co-reactant, etchant, by-product or radical that it may meet. Such reactions run where doses overlap, and are only analogues of those on a surface. The reaction was listed by rule, so the same pair may react faster in another way, and its molecules may never have been made. Each is taken as a monomer, though some, such as BH3 and many of Al's, dimerise. Formulas show which atoms are joined, and no multiple bonds.", "method": {"program": "PySCF 2.15.1, in Gaussian basis sets with density fitting. Elements beyond Kr have scalar-relativistic core potentials, and lighter ones no relativity.", "search": "The learned potential OrbMol-v2 searched each molecule's shapes, conformers and spins. It sought the path from random guesses with the bonds half made, and by drawing the free molecules together, and followed each saddle down on both sides. Isomers of one complex are taken to interconvert freely.", "structures": "The lowest few forms of each molecule and the lowest path's saddles were relaxed in ωB97X-D3(BJ), in def2-TZVP with def2-SVP on C and H. So were that path's intermediates, and the reactants' complex and the deepest one where the potential binds them by over 34 kJ/mol, in one whole spin. That functional also gave the harmonic vibrations (by finite differences), the dipoles, the Mayer bond orders and the Hirshfeld charges, whose free atoms are spherical, spin-restricted Hartree–Fock ones.", "energies": "Single points on those structures in def2-TZVPD, with no counterpoise correction. ωB97M-V is the main method, and each molecule has the spin that is lowest in it. Open shells are unrestricted, and so is a singlet saddle, pair's complex or molecule with a partly filled d shell, where ωB97X-D3(BJ) finds that lower. Those states were tested for stability only in that functional, from which the others start. The d⁰ molecules of Cr, Ru and Os were tested too, unless a doubt says otherwise, but are taken as open shells only where all four functionals prefer that by 8 kJ/mol or more, since exact exchange favours it. Other singlet molecules are restricted and untested. r²SCAN has no exact exchange, and usually puts barriers too low. Spin–orbit coupling is left out, but for the levels of free O, OH and halogen atoms, which are from separate first-order PBE0 runs in our DFT code.", "thermal_terms": "Ideal gases at 1 bar, of rigid rotors with unscaled harmonic vibrations, each in one conformer. The entropy of modes under about 100 cm⁻¹ is damped by Grimme's formula. All the methods share these terms.", "rates": "Transition-state theory from the free reactants over each saddle, with Eckart's tunnelling. That is in series with their meeting, as hard spheres 5 Å across, and with the products' parting, by detailed balance with such a meeting (or for a single product, with its falling apart at kT/h). They're forward rates, in the limit of high pressure, with any complex in a steady state. An error of 10 kJ/mol changes one eightfold at 300 °C. The shared entropies' error can be tenfold too, and isn't in the spread."}, "known_errors": ["Against measurements on small molecules, ωB97M-V missed three of our five marks. Its reaction enthalpies are off by 7 kJ/mol on average (8%) in 27 cases with no transition metal, which passed, and by 20 (24%) in 14 with one, which missed. Its 16 rates of abstraction are off threefold on average, which passed. Its 12 other rates are off twentyfold, and their changes between like cases by 106%, which missed. The worst are its only two of transition metals: Ti(NMe2)4 with NH3 is ten million times too slow, for no known reason, and Fe(CO)4 with H2, which changes spin, 20,000 times too fast. Its 20 activation energies are off by 7 kJ/mol (42%), which missed. In that order CCSD(T), which lacks that Ti case, is off by 6%, 16%, elevenfold, eightfold and 21%. Four more cases have no calculated rate. Nearly all the rates are of silanes and germanes, and none is of Mo, W, Ru, Rh or Ir, nor of an exchange between centres, a silylation, an addition to an oxo or a transfer of O.", "In 47 random cases with a rate, most of them small, a separate search from other random starts gave one over ten times higher in 1 (2%), by 300,000 times, and over ten times lower in 2.", "DFT refines only the potential's lowest saddle for a stage, unless that fails. "], "molecules": {"RhF6": {"spin": "quartet", "reacting_bonds": ["Rh–F 1.81 Å, order 0.90"], "charges_e": ["Rh +1.05"], "dipole_D": 0.0, "symmetry_number": 24}, "CH3SH": {"spin": "singlet", "reacting_bonds": ["H–S 1.34 Å, order 0.98"], "dipole_D": 1.59, "symmetry_number": 1}, "Rh(CH3S)F5": {"spin": "doublet", "other_spins_over_it_kJ_mol": {"quartet": {"ωB97M-V": 1.8, "PW6B95-D3(BJ)": 0.9, "PBE0-D3(BJ)": 0.7, "r²SCAN-D4": -4.0}}, "reacting_bonds": ["Rh–S 2.35 Å, order 0.74"], "charges_e": ["Rh +0.81"], "dipole_D": 7.67, "symmetry_number": 1}, "HF": {"spin": "singlet", "reacting_bonds": ["H–F 0.93 Å, order 0.97"], "dipole_D": 1.9, "symmetry_number": 1}}, "reaction_enthalpy_at_298_K_kJ_mol": {"ωB97M-V": -242.1, "PW6B95-D3(BJ)": -226.8, "PBE0-D3(BJ)": -215.6, "r²SCAN-D4": -149.9, "range": "92.2 kJ/mol, 44% of their mean size", "signs": "agree"}, "of_which_zero_point_kJ_mol": -4.1, "reaction_entropy_at_298_K_J_mol_K": 1.5, "ωB97M-V_reaction_free_energy_at_1_bar_kJ_mol": {"100 °C": -242.3, "200 °C": -242.2, "300 °C": -242.2, "400 °C": -242.3}, "paths": [{"whole_spin": "doublet", "tries": 240, "path": "None was found, which doesn't show that the reaction is slow."}, {"whole_spin": "quartet", "tries": 192, "path": "The lowest found. A lower one may exist.", "stages": [{"no_saddle_in_DFT": "On the potential the free reactants can fall together into an intermediate with no barrier. ωB97X-D3(BJ) single points at 21 places on that approach, from -119 to -272 kJ/mol over those molecules in their lowest spins, rise by 45 kJ/mol, so there may be a barrier of up to about that, but a search from their top found no saddle of this reaction."}, {"saddle_between": "an intermediate that of the reacting bonds has only the old Rh–F and the new H–F and the products' complex, by descents in DFT", "imaginary_mode_cm-1": "163i", "enthalpy_over_the_free_reactants_at_298_K_kJ_mol": {"ωB97M-V": -224.0, "PW6B95-D3(BJ)": -203.1, "PBE0-D3(BJ)": -177.6, "r²SCAN-D4": -108.9, "range": "115.1 kJ/mol, 65% of their mean size", "signs": "agree"}, "of_which_zero_point_kJ_mol": 0.9, "entropy_at_298_K_J_mol_K": -126.5, "parting": ["Rh–F 2.65 Å, order 0.18", "H–S 3.39 Å, order 0.00"], "forming": ["Rh–S 2.59 Å, order 0.44", "H–F 0.98 Å, order 0.81"], "other_bonds_between_the_two": ["F–H 1.50 Å, order 0.16", "F–S 2.20 Å, order 0.29"], "charge_on_the_first_reactants_atoms_e": -0.66, "spin_on_them": 1.54, "structure_Å": "Rh 0.00 0.00 0.00; F -0.76 -0.41 1.64; F -2.07 -1.30 -1.03; F 0.21 0.36 -1.81; F 0.14 -1.87 -0.38; F 1.72 0.18 0.50; F -0.16 1.95 0.37; C -2.17 1.95 -1.76; H -3.03 2.63 -1.88; H -2.26 1.10 -2.46; H -1.22 2.47 -1.93; S -2.22 1.33 -0.12; H -1.28 -1.84 -0.88"}], "lowest_complexes_found": [{"what": "an intermediate that of the reacting bonds has only the old Rh–F and the new H–F", "enthalpy_over_the_free_reactants_at_298_K_kJ_mol": {"ωB97M-V": -290.6, "PW6B95-D3(BJ)": -252.4, "PBE0-D3(BJ)": -223.1, "r²SCAN-D4": -129.9, "range": "160.7 kJ/mol, 72% of their mean size", "signs": "agree"}, "entropy_at_298_K_J_mol_K": -118.5, "parting": ["Rh–F 2.12 Å, order 0.37", "H–S 4.82 Å, order 0.00"], "forming": ["Rh–S 3.34 Å, order 0.02", "H–F 1.01 Å, order 0.72"], "other_bonds_between_the_two": ["F–H 1.43 Å, order 0.22", "F–S 2.42 Å, order 0.16", "F–S 2.29 Å, order 0.25"], "charge_on_the_first_reactants_atoms_e": -0.7, "spin_on_them": 1.29}, {"what": "the reactants' complex", "enthalpy_over_the_free_reactants_at_298_K_kJ_mol": {"ωB97M-V": -203.4, "PW6B95-D3(BJ)": -182.2, "PBE0-D3(BJ)": -173.0, "r²SCAN-D4": -123.8, "range": "79.6 kJ/mol, 47% of their mean size", "signs": "agree"}, "entropy_at_298_K_J_mol_K": -127.2, "parting": ["Rh–F 1.93 Å, order 0.59", "H–S 1.39 Å, order 0.83"], "forming": ["Rh–S 3.60 Å, order 0.02", "H–F 1.56 Å, order 0.12"], "other_bonds_between_the_two": ["F–S 2.34 Å, order 0.20"], "charge_on_the_first_reactants_atoms_e": -0.55, "spin_on_them": 2.14}]}], "rates": {"whole_spin": "quartet", "caution": "Some of these results are doubtful; see the notes after them.", "°C": [100, 200, 300, 400], "log10_rate_constant_cm3_per_molecule_and_s": {"ωB97M-V": [-9.5, -9.4, -9.4, -9.3], "PW6B95-D3(BJ)": [-9.5, -9.4, -9.4, -9.3], "PBE0-D3(BJ)": [-9.5, -9.4, -9.4, -9.3], "r²SCAN-D4": [-9.5, -9.4, -9.4, -9.3], "range": [0.0, 0.0, 0.0, 0.0]}, "ωB97M-V_log10_chance_per_collision": [0.0, 0.0, 0.0, 0.0], "ωB97M-V_limited_at_300_°C_by": "the reactants' meeting, so this is only a ceiling, and the need to line up can make the real rate far lower", "ωB97M-V_tunnelling_factor_at_the_highest_saddle": [1.0, 1.0, 1.0, 1.0], "notes_on_the_results": {"caution": ["The doublet path has no rate, and may lie lower."]}}, "doubts": ["Some of these results are doubtful; see the notes after them."], "notes_on_the_results": {"doubts": ["Rh(CH3S)F5 mixes spins (⟨S²⟩ is 1.74 in ωB97M-V, for 0.75), so one determinant describes it poorly, and nothing was projected out.", "Rh(CH3S)F5 is lower as a quartet in r²SCAN-D4 (4 kJ/mol), but every method's values are for the doublet.", "In ωB97X-D3(BJ) Rh(CH3S)F5 has a doublet form at least 164 kJ/mol lower, in which a new S–F bond has formed and a ligand has left the Rh, so it may not last.", "A stage of the quartet path has no saddle in DFT, and its rate takes that stage to be no bottleneck.", "The rate is the quartet path's, which the products in their lowest spins can reach only by a change of spin. That crossing wasn't calculated, and can make it far slower, unless they can first form in that spin at little cost.", "Its highest saddle lies below the free reactants in electronic energy, where transition-state theory overstates the rate.", "The doublet path has no rate, and may lie lower."]}, "run_times": ["search over shapes, conformers and spins, with the learned potential OrbMol-v2, 4 runs (2 to 11 atoms): 12 to 66 s each on 4 vCPUs (AMD EPYC, Intel Xeon).", "ωB97X-D3(BJ) relaxations and vibrations, and single points in four functionals, in PySCF (7 atoms): 8,030 s on 16 vCPUs (AMD EPYC).", "ωB97X-D3(BJ) relaxations and vibrations, and single points in four functionals, in PySCF, 2 runs (2 to 6 atoms): 10 to 39 s each on 4 vCPUs (AMD EPYC).", "ωB97X-D3(BJ) relaxations and vibrations, and single points in four functionals, in PySCF (11 atoms): 8,201 s on 8 vCPUs (Intel Xeon).", "search for a reaction's path, with the learned potential OrbMol-v2, 4 runs (13 atoms): 179 to 697 s each on 16 vCPUs (AMD EPYC, Intel Xeon).", "ωB97X-D3(BJ) single points along a path, and a saddle search from its top, in PySCF (13 atoms): 8,945 s on 16 vCPUs (AMD EPYC).", "ωB97X-D3(BJ) saddle search and vibrations, and single points in four functionals, in PySCF (13 atoms): 4,230 s on 16 vCPUs (AMD EPYC).", "ωB97X-D3(BJ) relaxation of a complex, its vibrations, and single points in four functionals, in PySCF, 2 runs (13 atoms): 2,700 to 2,765 s each on 16 vCPUs (AMD EPYC)."]}